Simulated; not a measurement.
{"title": "Ordered monolayers of R–OH (R = octadecyl) on bare W(110)", "method": "Plane-wave PAW DFT in VASP 6.6.1, at 0 K with no vibrations. rev-vdW-DF2 relaxed the structures, and r²SCAN+rVV10, optB88-vdW and BEEF-vdW are single points on those. The three vdW-DFs use VASP's recommended PAW datasets at 500 eV, and r²SCAN+rVV10 harder ones at 600 eV. The single points have real-space projectors, a dipole correction and on a metal a finer mesh of k-points than the relaxations. Smearing is Gaussian, of 0.15 eV on a metal and otherwise 0.03, and energies are extrapolated to none. At each density, rigid molecules with extended chains were packed from random starts, the learned potential PET-MAD-S with D3 relaxed and varied the best of those, and DFT relaxed the lowest few. The free molecule is the lowest of up to four conformers, with its chain extended.", "known_errors": "This kind of calculation missed our marks against measured monolayers, each of which was compared at its measured density, or else at the one with the lowest energy per molecule. For 33 layers the change of work function was off by 0.5 to 0.6 eV (69 to 87%, by the functional), mostly too negative, which is about as poor as guessing one value. Only 8 of those were measured from a clean face, and there rev-vdW-DF2 was off by 0.4 eV (56%). The tilts of 22 were off by 23° (109%), mostly too large. The thicknesses of 13 were off by 18%, and the densities of 18 by 19%, both mostly too small. The energies are unchecked. A second, harder search of 55 random layers found a packing over 0.1 eV lower for 3 of them, by up to 0.3 eV (16%). It moved their changes of work function, which depend strongly on the packing, by about 0.14 eV (12%) on average, and by up to 1.6 eV. Finer k-points moved 16 layers' energies by at most 0.02 eV (0.3% on average). The layer is a perfect crystal with at most three molecules in its cell, on a flat face. So small a cell can space the heads unevenly, which overstates a layer's crowding. A real layer has disordered chains, domains and pinholes, and may rebuild the face, as thiolates do on Cu, Ag and Au by binding adatoms. The search started from the stated form of the head, with acidic protons free to move, so another form may be lower. No barrier to forming the layer, or to its falling apart, was calculated. The energies leave out the entropy that a gas loses on binding, and any solvent, so they don't by themselves say which density forms. ", "face": {"name": "bare W(110)", "made": "The slab was cut from the bulk crystal, with 4 atomic layers. The lowest 2 are held at the bulk's places. It keeps the lattice constants of r²SCAN+rVV10, and was relaxed again in each layer's own cell."}, "molecule": {"formula": "C₁₈H₃₈O", "smiles": "OCCCCCCCCCCCCCCCCCC", "R": "octadecyl"}, "equation": "R–OH → RO* + ½ H₂", "notation": "* marks what is on the face, and a negative energy is downhill from the clean face and the gas. A tilt is from the face's normal, and the thickness runs from the clean face's highest atom to each molecule's highest, both other than H, and is averaged over the cell's molecules. The change of work function is that of the vacuum level over the face, against that under the slab.", "layers": [{"molecules_per_nm²": 4.72, "area_per_molecule_Å²": 21.2, "molecules_in_the_cell": 1, "k_points": "9×10", "energy_of_the_equation_per_molecule_eV": {"rev-vdW-DF2": -2.97, "r²SCAN+rVV10": -3.07, "optB88-vdW": -3.6, "BEEF-vdW": -2.4}, "energy_per_area_in_rev-vdW-DF2_eV_per_nm²": -14.0, "change_of_work_function_eV": {"rev-vdW-DF2": -2.38, "r²SCAN+rVV10": -2.49, "optB88-vdW": -2.36, "BEEF-vdW": -2.32}, "work_function_of_the_clean_slab_eV": {"rev-vdW-DF2": 5.06, "r²SCAN+rVV10": 5.02, "optB88-vdW": 5.07, "BEEF-vdW": 5.07}, "tilt_of_each_tail_degrees": [34], "thickness_Å": 20.6, "gauche_bonds_within_the_cell's_tails": 0, "each_molecule's_bonds_to_the_face_Å": ["O–W 2.11, O–W 2.26, O–W 2.29"], "packings_relaxed_with_the_potential": 58, "DFT's_other_packings_above_it_eV_per_molecule": [0.09, 0.29]}, {"molecules_per_nm²": 4.04, "area_per_molecule_Å²": 24.7, "molecules_in_the_cell": 2, "k_points": "5×8", "energy_of_the_equation_per_molecule_eV": {"rev-vdW-DF2": -3.01, "r²SCAN+rVV10": -3.13, "optB88-vdW": -3.64, "BEEF-vdW": -2.31}, "energy_per_area_in_rev-vdW-DF2_eV_per_nm²": -12.2, "change_of_work_function_eV": {"rev-vdW-DF2": -2.16, "r²SCAN+rVV10": -2.27, "optB88-vdW": -2.14, "BEEF-vdW": -2.1}, "work_function_of_the_clean_slab_eV": {"rev-vdW-DF2": 5.09, "r²SCAN+rVV10": 5.02, "optB88-vdW": 5.07, "BEEF-vdW": 5.07}, "tilt_of_each_tail_degrees": [45, 46], "thickness_Å": 17.9, "gauche_bonds_within_the_cell's_tails": 0, "each_molecule's_bonds_to_the_face_Å": ["O–W 2.14, O–W 2.24, O–W 2.25", "O–W 2.15, O–W 2.22, O–W 2.24"], "packings_relaxed_with_the_potential": 78, "DFT's_other_packings_above_it_eV_per_molecule": [0.03, 0.03]}, {"molecules_per_nm²": 3.54, "area_per_molecule_Å²": 28.3, "molecules_in_the_cell": 1, "k_points": "8×8", "energy_of_the_equation_per_molecule_eV": {"rev-vdW-DF2": -3.08, "r²SCAN+rVV10": -3.23, "optB88-vdW": -3.72, "BEEF-vdW": -2.34}, "energy_per_area_in_rev-vdW-DF2_eV_per_nm²": -10.9, "change_of_work_function_eV": {"rev-vdW-DF2": -1.96, "r²SCAN+rVV10": -2.06, "optB88-vdW": -1.94, "BEEF-vdW": -1.9}, "work_function_of_the_clean_slab_eV": {"rev-vdW-DF2": 5.07, "r²SCAN+rVV10": 5.02, "optB88-vdW": 5.07, "BEEF-vdW": 5.06}, "tilt_of_each_tail_degrees": [53], "thickness_Å": 15.9, "gauche_bonds_within_the_cell's_tails": 0, "each_molecule's_bonds_to_the_face_Å": ["O–W 2.13, O–W 2.23, O–W 2.24"], "packings_relaxed_with_the_potential": 65, "DFT's_other_packings_above_it_eV_per_molecule": [0.03, 0.37]}], "between_the_densities": {"molecules_per_nm²_with_the_lowest_energy_per_molecule": {"rev-vdW-DF2": 3.54, "r²SCAN+rVV10": 3.54, "optB88-vdW": 3.54, "BEEF-vdW": 4.72}, "one_density_is_within_0.05_eV_of_the_lowest_in_every_method": false, "energy_of_each_added_molecule_eV": {"from 3.54 to 4.04 per nm²": {"rev-vdW-DF2": -2.5, "r²SCAN+rVV10": -2.4, "optB88-vdW": -3.1, "BEEF-vdW": -2.1}, "from 4.04 to 4.72 per nm²": {"rev-vdW-DF2": -2.7, "r²SCAN+rVV10": -2.8, "optB88-vdW": -3.4, "BEEF-vdW": -2.9}}, "note": "An added molecule's energy is a small difference between two layers, which magnifies their errors several times."}, "structure_of_one_layer": {"molecules_per_nm²": 4.72, "cell_Å": [[0.913, 5.162, 0.0], [-3.65, 2.581, 0.0], [0.0, 0.0, 48.0]], "atoms_Å": ["W -2.74 3.87 1.00 held", "W -1.83 5.16 3.24 held", "W -1.81 1.28 5.49", "W -0.87 2.55 7.69", "W 0.00 3.87 1.00 held", "W 0.00 0.00 3.24 held", "W -2.73 3.86 5.49", "W -1.78 5.13 7.69", "W -1.83 1.29 1.00 held", "W -0.91 2.58 3.24 held", "W 0.01 3.87 5.48", "W -3.64 2.57 7.66", "O -2.39 1.71 9.13", "C -2.33 1.76 10.58", "C -3.47 0.99 11.22", "C -3.26 0.81 12.72", "C -4.36 -0.03 13.38", "C -4.10 -0.31 14.86", "C -5.19 -1.16 15.52", "C -4.90 -1.47 16.99", "C -5.99 -2.32 17.65", "C -5.70 -2.66 19.12", "C -6.79 -3.50 19.77", "C -6.50 -3.84 21.24", "C -7.59 -4.69 21.89", "C -7.30 -5.03 23.36", "C -8.39 -5.87 24.01", "C -8.10 -6.21 25.48", "C -9.19 -7.05 26.14", "C -8.89 -7.38 27.61", "C -9.99 -8.22 28.26", "H -2.33 2.83 10.88", "H -1.35 1.32 10.86", "H -4.43 1.50 11.01", "H -3.54 0.01 10.72", "H -3.19 1.79 13.23", "H -2.28 0.31 12.89", "H -5.33 0.47 13.26", "H -4.44 -1.00 12.84", "H -4.00 0.65 15.41", "H -3.12 -0.82 14.97", "H -6.16 -0.64 15.44", "H -5.30 -2.11 14.96", "H -3.93 -2.00 17.07", "H -4.78 -0.53 17.56", "H -6.11 -3.27 17.08", "H -6.96 -1.80 17.58", "H -5.57 -1.72 19.69", "H -4.73 -3.18 19.19", "H -7.76 -2.97 19.70", "H -6.92 -4.44 19.20", "H -6.37 -2.90 21.81", "H -5.53 -4.37 21.31", "H -8.56 -4.15 21.83", "H -7.73 -5.62 21.32", "H -6.33 -5.56 23.42", "H -7.17 -4.09 23.93", "H -8.53 -6.81 23.44", "H -9.36 -5.34 23.95", "H -7.13 -6.74 25.54", "H -7.96 -5.27 26.05", "H -10.16 -6.52 26.08", "H -9.33 -7.99 25.58", "H -7.93 -7.91 27.67", "H -8.76 -6.44 28.18", "H -10.96 -7.69 28.26", "H -9.75 -8.46 29.31", "H -10.14 -9.17 27.72"]}, "run_times": ["rev-vdW-DF2 relaxation of a molecule in VASP, with the learned potential PET-MAD-S choosing the steps, 2 runs (57 atoms): 377 to 434 s each on 32 vCPUs (AMD EPYC).", "single points of a molecule in VASP, in rev-vdW-DF2, optB88-vdW, BEEF-vdW (57 atoms): 462 s on 32 vCPUs (AMD EPYC).", "single points of a molecule in VASP, in r²SCAN+rVV10 (57 atoms): 810 s on 32 vCPUs (AMD EPYC).", "rev-vdW-DF2 relaxation of a molecule in VASP, with the learned potential PET-MAD-S choosing the steps (2 atoms): 160 s on 8 vCPUs (AMD EPYC).", "single points of a molecule in VASP, in rev-vdW-DF2, optB88-vdW, BEEF-vdW (2 atoms): 206 s on 8 vCPUs (AMD EPYC).", "single points of a molecule in VASP, in r²SCAN+rVV10 (2 atoms): 183 s on 8 vCPUs (AMD EPYC).", "search over packings with the learned potential PET-MAD-S and D3, 2 runs (68 to 72 atoms): 259 to 397 s each on 16 vCPUs (AMD EPYC).", "rev-vdW-DF2 relaxation in VASP, with the learned potential PET-MAD-S choosing the steps, 9 runs (68 to 140 atoms): 1,105 to 5,365 s each on 32 vCPUs (AMD EPYC, Intel Xeon).", "rev-vdW-DF2 relaxation in VASP, with the learned potential PET-MAD-S choosing the steps, 8 runs (12 to 28 atoms): 629 to 3,941 s each on 16 vCPUs (AMD EPYC).", "single points in VASP, in rev-vdW-DF2, optB88-vdW, BEEF-vdW, 5 runs (68 to 140 atoms): 2,000 to 7,204 s each on 32 vCPUs (AMD EPYC, Intel Xeon).", "single points in VASP, in r²SCAN+rVV10, 6 runs (12 to 140 atoms): 3,141 to 17,127 s each on 32 vCPUs (AMD EPYC, Intel Xeon).", "single points in VASP, in rev-vdW-DF2, with spin, 3 runs (68 to 140 atoms): 704 to 2,567 s each on 32 vCPUs (AMD EPYC, Intel Xeon).", "single points in VASP, in rev-vdW-DF2, optB88-vdW, BEEF-vdW, 5 runs (12 to 28 atoms): 1,899 to 4,910 s each on 16 vCPUs (AMD EPYC, Intel Xeon).", "search over packings with the learned potential PET-MAD-S and D3 (140 atoms): 868 s on 32 vCPUs (AMD EPYC)."]}